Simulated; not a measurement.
{"property": "nucleation of a metal on a surface: a small cluster, flat against heaped", "metal": "Ir", "atoms": 5, "substrate": "TiN(111), with a full layer of O in the places of the next N", "series": ["Ir clusters on TiN(111), with a full layer of O in the places of the next N, by the number of atoms", "Clusters of 5 atoms on TiN(111), with a full layer of O in the places of the next N, by the metal", "Clusters of 5 Ir atoms, by the substrate"], "slab": "The slab was cut from the bulk crystal, with 7 atomic layers, of which 4 are Ti. The lowest 3 are held at the bulk's places. A held layer of O covers its back. Its cell has 108 atoms. The full, ordered layer is an idealised ending.", "method": "Plane-wave PAW DFT, with a dipole correction, a 3×3 k-mesh and 0.15 eV of Gaussian smearing, from which the energies are extrapolated to none. r²SCAN+rVV10 (cutoff 570 eV) chose the structures. RPBE (510 eV) and PBEsol (510 eV) relaxed those again wherever they give a value, with no wider search. All are on r²SCAN+rVV10's lattice. In the DFT code each final energy had a search for lower electronic states with collinear spins, which doesn't try every magnetic order. There is no spin–orbit, zero-point or thermal term, and no vibrations were calculated. The free atom is in each method's lowest state, which needn't be the real atom's.", "search": "The learned potentials PET-MAD-S v1.6.0 and PET-OMat-S v1.0.0 (with D3) and a third one relaxed 590 random, grown and altered starts, and any that split or came within 4.3 Å of its periodic image was dropped. r²SCAN+rVV10 at 450 eV on a 2×2 k-mesh shifted off Γ began to relax 23 of their low structures, and went on with 9, of which 5 had the full settings. A potential also chose some of the relaxations' steps, but every structure here ends on DFT's own forces (at most 0.06 eV/Å, or 0.08 in the other relaxed methods).", "definitions": "A cluster is heaped if an atom sits on top of others, or stands over 1.2 Å above one and clearly further from the slab, so an upright one counts. Any other is called flat, and can be tilted, puckered or even three-dimensional. Either may be a saddle. One under which a bond of the slab has parted counts apart, as reacted. Reactions, alloying and defects weren't searched for. But for their difference, the energies are of the lower of flat and heaped, and a positive binding is a gain.", "known_errors": "This method missed our own marks against measurements. In r²SCAN+rVV10, dimers' binding on metals had a median error of 47% (0.09 eV; always guessing the measured median gives 34%), too strong in 6 of 14, with the right sign in 10 of 11 changes over 0.1 eV. Lone atoms' binding, nearly all on metals, had a median error of 26% (0.53 eV; always guessing the measured median gives 15%), too strong in 21 of 26, with the right sign in 48 of 62 changes over 0.1 eV. Whether the flat cluster of six is the lower gave the observed wetting in 50 of 59 pairs, and wrongly said 'wets' in 9 and 'does not wet' in 0, while guessing that metals alone are wetted gets 50. No nitride, silica or passivated face was among these. A search of twice the effort from another seed, on 25 random pairs of this sort, ended over 0.1 eV lower for 8 of 129 structures and as much higher for 1 (by at most 1.2 eV, or 11% of that one's binding against free atoms). It found 6 forms that the first hadn't, and missed 3. With a denser mesh (and a metal one layer thicker) or a wider sheet, the binding per atom of 12 clusters of four against free atoms moved by at most 0.09 eV (2%). Heaped less flat moved by at most 0.11 eV (10% of its mean size), but for one case whose new search missed the lowest heap, by 2.0 eV.", "doubts": ["Some of these results are doubtful; see the notes after them."], "energies_eV": {"heaped less flat, for the whole cluster (positive if flat is lower)": {"r²SCAN+rVV10": -1.41, "PBEsol": -1.48}, "binding per atom, against lone adatoms": {"r²SCAN+rVV10": 2.73, "RPBE": 2.82, "PBEsol": 2.85}, "binding of the last atom, against a lone adatom": {"r²SCAN+rVV10": 3.66, "RPBE": 3.21, "PBEsol": 3.85}, "energy per atom over the bulk metal": {"r²SCAN+rVV10": 3.21, "RPBE": 2.81, "PBEsol": 3.27}, "binding per atom, against free atoms": {"r²SCAN+rVV10": 4.37, "RPBE": 3.72, "PBEsol": 5.1}, "binding against two clusters, of 3 and 2 atoms": {"r²SCAN+rVV10": 4.26, "PBEsol": 4.83}}, "agreement_on_the_sign": {"heaped less flat, for the whole cluster (positive if flat is lower)": "all 2 methods agree", "binding per atom, against lone adatoms": "all 3 methods agree"}, "changes_of_form": ["In RPBE the flat cluster became heaped."], "reacted_over_the_lowest_intact_in_r²SCAN+rVV10_eV": -1.11, "structures_in_r²SCAN+rVV10": {"surface_cell_ang": [[10.35, 0.0], [-5.17, 8.96]], "flat": {"shape": "planar", "raised_atoms": 0, "distances_between_neighbours_ang": [2.35, 2.38, 2.39, 2.4, 2.41, 2.48, 3.27], "each_atom's_nearest_in_the_slab_ang": ["O 2.08", "O 2.19", "O 1.98", "O 2.00", "O 2.03"], "heights_over_the_clean_slab's_highest_atom_but_H_ang": [2.05, 2.21, 1.99, 2.05, 1.85], "largest_move_of_a_slab_atom_but_H_ang": 0.21, "bader_charge_e": 1.37, "atoms'_Hirshfeld_moments_muB": [1.2, 1.5, 0.7, 0.6, 0.9], "moment_of_the_cell_muB": 4.8, "work_function_eV": 5.2, "binding_within_the_cluster_lifted_off_and_frozen_eV": 17.53, "binding_of_that_frozen_cluster_to_the_slab_eV": 2.89, "distance_to_its_periodic_image_ang": 5.8, "atoms_from_its_middle_ang": ["Ir 0.32 -1.37 0.02", "Ir 0.71 1.07 0.18", "Ir 2.55 -0.47 -0.04", "Ir -1.99 -0.77 0.02", "Ir -1.60 1.54 -0.18"], "nearest_slab_atoms_ang": ["O 3.24 -0.53 -1.90", "O -2.12 -0.69 -1.97", "O -2.07 2.57 -1.87", "O 0.52 -2.10 -1.92", "O 0.63 1.00 -2.01", "Ti -1.18 0.96 -2.91", "Ti 1.42 -0.56 -3.02"]}, "heaped": {"shape": "three-dimensional", "raised_atoms": 2, "distances_between_neighbours_ang": [2.33, 2.33, 2.35, 2.4, 2.4, 2.46], "each_atom's_nearest_in_the_slab_ang": ["O 2.07", "O 3.46", "O 3.46", "O 2.07", "O 2.22, O 2.22"], "heights_over_the_clean_slab's_highest_atom_but_H_ang": [1.73, 3.0, 3.0, 1.73, 1.58], "largest_move_of_a_slab_atom_but_H_ang": 0.21, "bader_charge_e": 0.84, "atoms'_Hirshfeld_moments_muB": [0.3, 1.0, 1.0, 0.3, 0.6], "moment_of_the_cell_muB": 2.9, "work_function_eV": 4.83, "binding_within_the_cluster_lifted_off_and_frozen_eV": 17.56, "binding_of_that_frozen_cluster_to_the_slab_eV": 4.27, "distance_to_its_periodic_image_ang": 7.0, "atoms_from_its_middle_ang": ["Ir 1.47 1.18 -0.48", "Ir -0.48 -1.23 0.79", "Ir -0.48 1.23 0.79", "Ir 1.47 -1.18 -0.48", "Ir -1.98 0.00 -0.63"], "nearest_slab_atoms_ang": ["O 2.70 1.55 -2.11", "O 2.70 -1.55 -2.11", "O -2.66 1.49 -2.13", "O -2.66 -1.49 -2.13", "Ti -1.81 0.00 -3.20", "Ti 0.87 -1.52 -2.99", "Ti 0.87 1.52 -2.99", "O -0.07 0.00 -2.42", "O -0.05 -3.04 -2.20", "O -0.05 3.04 -2.20"]}, "reacted": {"shape": "three-dimensional", "distances_between_neighbours_ang": [2.4, 2.41, 2.47, 2.49, 2.49, 2.53, 2.7], "each_atom's_nearest_in_the_slab_ang": ["O 2.10, O 2.11", "Ti 3.21", "O 2.09", "O 2.06", "Ti 2.39"], "heights_over_the_clean_slab's_highest_atom_but_H_ang": [1.09, 3.44, 1.7, 1.74, 3.0], "slab_bonds_parted": {"N–Ti": 3, "Ti–Ti": 3}, "largest_move_of_a_slab_atom_but_H_ang": 1.89, "bader_charge_e": -0.23, "atoms'_Hirshfeld_moments_muB": [0.0, 0.2, 0.0, 0.0, 0.1], "moment_of_the_cell_muB": 0.1, "work_function_eV": 4.36, "distance_to_its_periodic_image_ang": 7.2, "atoms_from_its_middle_ang": ["Ir -0.60 -1.50 -1.11", "Ir 0.08 -0.36 1.25", "Ir 1.74 -0.92 -0.50", "Ir -1.42 0.76 -0.45", "Ir 0.20 2.01 0.81"], "nearest_slab_atoms_ang": ["O -2.39 1.57 -2.09", "O 2.97 -1.49 -2.09", "O 0.33 -3.10 -2.10", "O -2.47 -1.48 -2.08", "Ti 1.23 1.32 -1.24", "Ti -1.44 -2.92 -3.05", "Ti 1.16 -1.35 -3.03", "Ti -1.34 0.10 -3.07", "O 0.50 0.49 -2.74", "O 0.28 3.08 -2.12", "O 2.98 1.59 -2.06", "N -0.58 -1.45 -4.35"]}}, "lone_adatom": {"binding_against_the_free_atom_eV": {"r²SCAN+rVV10": 1.63, "RPBE": 0.9, "PBEsol": 2.25}, "in_r²SCAN+rVV10": {"each_atom's_nearest_in_the_slab_ang": ["O 2.20, O 2.20, O 2.20, Ti 2.44"], "heights_over_the_clean_slab's_highest_atom_but_H_ang": [1.39], "largest_move_of_a_slab_atom_but_H_ang": 0.12, "bader_charge_e": 0.64, "atoms'_Hirshfeld_moments_muB": [1.8], "moment_of_the_cell_muB": 1.8, "work_function_eV": 4.84}}, "free_atom's_unpaired_electrons": {"r²SCAN+rVV10": 3.0, "RPBE": 3.0, "PBEsol": 3.0}, "bulk_metal_cohesive_energy_eV": {"r²SCAN+rVV10": 7.58, "RPBE": 6.53, "PBEsol": 8.38}, "clean_slab_in_r²SCAN+rVV10": {"work_function_eV": 5.64}, "other_runs": "Those of the lone adatom, the clean slab and the other references are in this pair's record of two atoms, and each smaller cluster's in its own.", "notes_on_the_results": {"doubts": ["With 1, 2, 3 and 5 Ir a reacted structure lies lower in r²SCAN+rVV10, so the intact ones that the energies use are only metastable."]}, "run_times": ["relaxations with a learned potential, and not DFT, 5 runs (113 atoms): 2 to 21 s each on one shared H100.", "search for a cluster's structures on the learned potential PET-MAD-S v1.6.0 (113 atoms): 1,253 s on 8 vCPUs (AMD EPYC).", "search for a cluster's structures on the learned potential PET-OMat-S v1.0.0 (113 atoms): 520 s on 8 vCPUs (Intel Xeon).", "r²SCAN+rVV10 points of a first look at a cluster, in the DFT code, 12 runs (113 atoms): 88 to 264 s each on 16 vCPUs (AMD EPYC, Intel Xeon).", "r²SCAN+rVV10 points of a first look at a cluster (first steps chosen on PET-MAD-S v1.6.0, corrected to them), in the DFT code, 6 runs (113 atoms): 110 to 247 s each on 16 vCPUs (AMD EPYC, Intel Xeon).", "r²SCAN+rVV10 points of a first look at a cluster (first steps chosen on PET-OMat-S v1.0.0, corrected to them), in the DFT code, 5 runs (113 atoms): 146 to 350 s each on 16 vCPUs (AMD EPYC, Intel Xeon).", "r²SCAN+rVV10 points that relax a cluster, in the DFT code (113 atoms): 102 s on 16 vCPUs (AMD EPYC).", "r²SCAN+rVV10 points that relax a cluster (first steps chosen on PET-MAD-S v1.6.0, corrected to them), in the DFT code (113 atoms): 166 s on 16 vCPUs (Intel Xeon).", "r²SCAN+rVV10 points that relax a cluster (first steps chosen on PET-OMat-S v1.0.0, corrected to them), in the DFT code (113 atoms): 1,069 s on 16 vCPUs (Intel Xeon).", "r²SCAN+rVV10 points that relax a cluster, with the search for lower states, in the DFT code, 3 runs (113 atoms): 1,004 to 1,418 s each on 32 vCPUs (AMD EPYC).", "r²SCAN+rVV10 points that relax a cluster, with the search for lower states (first steps chosen on PET-OMat-S v1.0.0, corrected to them), in the DFT code (113 atoms): 918 s on 32 vCPUs (AMD EPYC).", "r²SCAN+rVV10 points that relax a cluster, with the search for lower states (first steps chosen on PET-MAD-S v1.6.0, corrected to them), in the DFT code (113 atoms): 1,150 s on 32 vCPUs (AMD EPYC).", "RPBE points that relax a cluster, with the search for lower states, in the DFT code, 2 runs (113 atoms): 1,152 to 1,339 s each on 32 vCPUs (AMD EPYC, Intel Xeon).", "PBEsol points that relax a cluster, with the search for lower states, in the DFT code (113 atoms): 456 s on 32 vCPUs (AMD EPYC).", "r²SCAN+rVV10 single points of a cluster lifted off its slab, with the search for lower states, in the DFT code, 2 runs (5 atoms): 185 to 267 s each on 8 vCPUs (AMD EPYC).", "RPBE points that relax a cluster, with the search for lower states (first steps chosen on PET-OMat-S v1.0.0, corrected to them), in the DFT code (113 atoms): 343 s on 32 vCPUs (AMD EPYC).", "PBEsol points that relax a cluster, with the search for lower states (first steps chosen on PET-OMat-S v1.0.0, corrected to them), in the DFT code (113 atoms): 413 s on 32 vCPUs (AMD EPYC)."]}